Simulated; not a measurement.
{"material": "P6₃/mmc MoSe₂(0001) on Cmcm Ta₃N₅(110)", "family": "junctions of semiconductors and insulators", "design": {"substrate": "Ta3N5", "film": "MoSe2", "fit": 1}, "method": "One abrupt interface between two stoichiometric slabs in vacuum, at 0 K, with the film strained to the substrate. Indices are on the axes of each space group's standard setting. Each crystal was relaxed beforehand in r²SCAN+rVV10 in VASP. The learned potential PET-MAD ranked its faces and endings, and with D3 chose the arrangement, and but for magnetic metals and some other magnets set the film's thinning and inner displacements and each slab's far face, which DFT holds as they are. r²SCAN+rVV10 in our DFT code (PAW, 480 eV, dipole correction) relaxed up to 6 Å on each side of the interface, and the same atoms of each slab alone, for up to three pairs of endings. The values are those of the pair with the highest work of separation less the cost of its two cuts, which is the potential's less what the bare slabs gain in DFT. Band edges are those of the unstrained bulk crystals in HSE06, plus any spin–orbit shift from r²SCAN in VASP, lined up by the atoms' potentials in each slab's middle, and followed to the interface along any field there.", "check_against_measurements": {"summary": "The valence offsets were compared with published measurements on 103 pairs, whatever face was measured, and the conduction offsets on 40, many of them derived from measured gaps. They were 0.91 and 0.93 eV off (root mean square). Half of the valence offsets were within 0.38 eV, but 19 missed by over 1 eV, and the worst by 3.9 eV. Sorted afterwards, those with a face that is said to be made neutral by a partly filled plane, or with a warning of a field, did no better than predicting no change, and those with a gap of over 6 eV were about 1.2 eV off. The work and the dipole are unchecked. About a fifth of the library was added after this comparison: most of its magnets, ordered alloys and semimetals, every crystal of over 24 atoms, and those with Pr, Nd or a noble gas.", "properties": {"valence offset": {"bar": "missed, with a mean error in a change of 0.92 eV, against a bar of 0.35 and 1.76 for predicting no change", "least_change_taken_as_resolved": "0.95 eV"}, "conduction offset": {"bar": "missed, with a mean error in a change of 0.70 eV, against a bar of 0.35 and 1.42 for predicting no change", "least_change_taken_as_resolved": "0.95 eV"}}}, "known_limit": "Our DFT code often warns that a k-mesh, which is shifted off Γ, lacks the crystal's symmetry. For 107 bulk crystals with that warning, the HSE06 gaps were within 0.1 eV of VASP's. Its effect on the slabs is untested.", "warnings": ["Nothing tests how far the two crystals would react in time, or whether this interface could be grown. Other faces, endings or oxygen contents can give very different values."], "caution": "Some of these results are doubtful; see the notes after them.", "substrate": {"formula": "Ta3N5", "space_group": "Cmcm", "lattice_lengths_A": [3.874, 10.24, 10.272], "face": "(110)", "cells_in_the_ending": 1, "outer_planes_before_relaxing": "N₃, Ta₃ at 0.6 Å, N₂ at 0.9 Å, N₂ at 1.3 Å", "on_the_relaxed_bare_face": "each element's outermost atom lies at a depth of 0.0 Å for N and 0.5 Å for Ta", "hse06_gap_eV": 2.24, "r2scan_rvv10_gap_without_spin_orbit_coupling_eV": 1.58, "spin_orbit_coupling_included": true, "bare_ionisation_energy_eV": 6.24, "bare_electron_affinity_eV": 4.01}, "film": {"formula": "MoSe2", "space_group": "P6_3/mmc", "lattice_lengths_A": [3.31, 3.31, 13.126], "face": "(0001)", "cells_in_the_ending": 1, "outer_planes_before_relaxing": "Se, Mo at 1.7 Å", "on_the_relaxed_bare_face": "each element's outermost atom lies at a depth of 0.0 Å for Se and 1.7 Å for Mo", "note": "The lattice lengths are the unstrained crystal's, and the bare levels the strained film's.", "hse06_gap_eV": 1.4, "r2scan_rvv10_gap_without_spin_orbit_coupling_eV": 1.0, "spin_orbit_coupling_included": true, "bare_ionisation_energy_eV": 5.36, "bare_electron_affinity_eV": 3.95}, "fit": "6 cells of MoSe₂(0001) on 1 of Ta₃N₅(110), with [1-100] along [1-10], in 56.2 Å² and 184 atoms; the film is strained by +3.5% and −4.5% in the plane and +0.7% along its normal", "values": {"valence_offset_eV": 0.42, "conduction_offset_eV": -0.41, "work_of_separation_J_per_m2": 0.54, "shortest_distance_across_A": 2.88, "interface_dipole_eV": -0.47, "alignment": "straddling (type I), with the lower conduction edge in MoSe₂ and the higher valence edge in MoSe₂"}, "standard_errors": {}, "definitions": {"valence_offset_eV": "The film's valence edge less the substrate's.", "conduction_offset_eV": "The film's conduction edge less the substrate's.", "work_of_separation_J_per_m2": "The energy to part the interface into two relaxed slabs, with the film still strained.", "shortest_distance_across_A": "The shortest distance between an atom of the substrate and one of the film.", "interface_dipole_eV": "How far joining raises the film's levels against the substrate's, from where a common vacuum level puts them."}, "search": ["the learned potential PET-MAD, with D3's dispersion, relaxed 32 placings, and has a work of separation of 0.65 J/m² for this one", "Ta₃N₅ ends, before relaxing and in one cell of its face, in N₃, Ta₃ at 0.6 Å, N₂ at 0.9 Å, N₂ at 1.3 Å", "MoSe₂ ends, before relaxing and in one cell of its face, in Se, Mo at 1.7 Å"], "other_endings": [], "bonding": "shortest distance across 2.88 Å (Se–N, the film's atom first); contacts within 1.17 times their covalent radii and 0.7 Å of both atoms' shortest: Se–Ta 5.3 per nm² at 2.96–3.11 Å", "structure": {"cell_A": [[5.474, 0.0, 0.0], [0.0, 10.272, 0.0], [0.0, 0.0, 64.0]], "symbols": "N N N Ta Ta Ta N N N N Ta Ta Ta N N N N N N Ta Ta Ta N N N N Ta Ta Ta N N N N N N Ta Ta Ta N N N N Ta Ta Ta N N N N N N Ta Ta Ta N N N N Ta Ta Ta N N N N N N Ta Ta Ta N N N N Ta Ta Ta N N N N N N Ta Ta Ta N N N N Ta Ta Ta N N N N N N Ta Ta Ta N N N N Ta Ta Ta N N N Se Mo Se Se Mo Se Se Mo Se Se Mo Se Se Mo Se Se Mo Se Se Mo Se Se Mo Se Se Mo Se Se Mo Se Se Mo Se Se Mo Se Se Mo Se Se Mo Se Se Mo Se Se Mo Se Se Mo Se Se Mo Se Se Mo Se Se Mo Se Se Mo Se Se Mo Se Se Mo Se Se Mo Se", "substrate_atoms": 112, "positions_from_the_learned_potential_A": [[0.02, 9.51, 7.28], [0.02, 5.9, 7.28], [0.72, 2.57, 7.59], [0.86, 7.7, 7.82], [1.36, 4.5, 8.0], [1.37, 0.64, 8.0], [2.43, 9.01, 8.12], [2.42, 6.4, 8.13], [3.3, 1.21, 8.49], [3.3, 3.93, 8.48], [4.07, 5.76, 8.76], [4.07, 9.65, 8.76], [4.64, 2.57, 9.04], [5.16, 7.7, 9.31], [0.37, 0.75, 9.57], [0.37, 4.38, 9.57], [3.91, 9.51, 10.88], [3.91, 5.9, 10.88], [4.57, 2.57, 11.13], [4.96, 7.7, 11.34], [0.09, 4.53, 11.56], [0.09, 0.61, 11.56], [0.92, 9.05, 11.92], [0.92, 6.36, 11.92], [1.83, 1.22, 12.18], [1.83, 3.91, 12.18], [2.66, 5.75, 12.5], [2.66, 9.66, 12.5], [3.27, 2.57, 12.73], [3.65, 7.7, 12.87], [4.33, 0.76, 13.13], [4.33, 4.38, 13.13], [2.53, 9.52, 14.52], [2.53, 5.89, 14.52], [3.21, 2.57, 14.78], [3.6, 7.7, 14.92], [4.2, 4.52, 15.15], [4.2, 0.62, 15.15], [5.03, 9.05, 15.47], [5.03, 6.36, 15.47], [0.46, 1.22, 15.81], [0.46, 3.91, 15.81], [1.29, 5.75, 16.12], [1.29, 9.66, 16.12], [1.89, 2.57, 16.35], [2.28, 7.7, 16.5], [2.96, 0.76, 16.75], [2.96, 4.38, 16.75], [1.16, 9.52, 18.14], [1.16, 5.89, 18.14], [1.84, 2.57, 18.4], [2.23, 7.7, 18.55], [2.83, 4.52, 18.78], [2.83, 0.62, 18.78], [3.66, 9.05, 19.09], [3.66, 6.36, 19.09], [4.56, 1.22, 19.43], [4.56, 3.91, 19.43], [5.39, 5.75, 19.74], [5.39, 9.66, 19.74], [0.52, 2.57, 19.97], [0.91, 7.7, 20.12], [1.59, 0.76, 20.38], [1.59, 4.38, 20.38], [5.26, 9.52, 21.77], [5.26, 5.89, 21.77], [0.47, 2.57, 22.03], [0.86, 7.7, 22.17], [1.46, 4.52, 22.4], [1.46, 0.62, 22.4], [2.29, 9.05, 22.71], [2.29, 6.36, 22.71], [3.19, 1.22, 23.05], [3.19, 3.91, 23.05], [4.02, 5.75, 23.37], [4.02, 9.66, 23.37], [4.63, 2.57, 23.6], [5.01, 7.7, 23.74], [0.22, 0.76, 24.0], [0.22, 4.38, 24.0], [3.89, 9.52, 25.39], [3.89, 5.89, 25.39], [4.58, 2.57, 25.65], [4.96, 7.7, 25.79], [0.09, 4.52, 26.02], [0.09, 0.62, 26.02], [0.92, 9.05, 26.3], [0.92, 6.36, 26.3], [1.82, 1.23, 26.63], [1.82, 3.91, 26.63], [2.65, 5.75, 26.96], [2.65, 9.66, 26.96], [3.26, 2.57, 27.2], [3.65, 7.7, 27.38], [4.31, 0.76, 27.63], [4.31, 4.38, 27.64], [2.39, 9.52, 28.95], [2.39, 5.89, 28.95], [3.07, 2.57, 29.21], [3.56, 7.7, 29.47], [4.15, 4.51, 29.72], [4.15, 0.62, 29.72], [4.92, 9.06, 30.05], [4.92, 6.35, 30.05], [0.33, 1.24, 30.39], [0.33, 3.88, 30.39], [1.36, 5.78, 30.54], [1.36, 9.63, 30.54], [1.87, 2.57, 30.74], [2.06, 7.7, 30.9], [2.76, 0.76, 31.19], [2.75, 4.38, 31.19], [5.07, 2.58, 56.72], [0.48, 0.86, 55.06], [5.07, 2.58, 53.4], [0.5, 0.86, 50.07], [5.09, 2.57, 48.41], [0.5, 0.86, 46.74], [5.08, 2.58, 43.47], [0.48, 0.86, 41.81], [5.08, 2.57, 40.14], [1.53, 9.41, 36.91], [0.65, 0.86, 35.28], [1.5, 9.44, 33.61], [5.07, 6.0, 56.72], [0.48, 4.29, 55.06], [5.07, 6.0, 53.4], [0.5, 4.29, 50.07], [5.09, 6.0, 48.41], [0.5, 4.29, 46.74], [5.08, 6.0, 43.47], [0.48, 4.29, 41.81], [5.08, 6.0, 40.14], [1.54, 2.58, 36.93], [0.65, 4.3, 35.28], [1.53, 2.58, 33.63], [2.34, 4.29, 56.72], [3.22, 2.58, 55.06], [2.34, 4.29, 53.4], [3.23, 2.57, 50.07], [2.35, 4.29, 48.41], [3.23, 2.58, 46.74], [2.34, 4.29, 43.47], [3.22, 2.58, 41.81], [2.34, 4.29, 40.14], [4.26, 0.86, 36.92], [3.4, 2.58, 35.27], [4.29, 0.87, 33.63], [5.07, 9.43, 56.72], [0.48, 7.71, 55.06], [5.07, 9.42, 53.4], [0.5, 7.71, 50.07], [5.09, 9.42, 48.41], [0.5, 7.71, 46.74], [5.08, 9.42, 43.47], [0.48, 7.71, 41.81], [5.08, 9.42, 40.14], [1.53, 6.02, 36.91], [0.63, 7.71, 35.24], [1.5, 5.99, 33.61], [2.34, 7.71, 56.72], [3.22, 6.0, 55.06], [2.34, 7.71, 53.4], [3.23, 6.0, 50.07], [2.35, 7.71, 48.41], [3.23, 6.0, 46.74], [2.34, 7.71, 43.47], [3.22, 6.0, 41.81], [2.34, 7.71, 40.14], [4.27, 4.3, 36.92], [3.38, 6.0, 35.24], [4.29, 4.29, 33.63], [2.34, 0.87, 56.72], [3.22, 9.43, 55.06], [2.34, 0.86, 53.4], [3.23, 9.42, 50.07], [2.35, 0.86, 48.41], [3.23, 9.42, 46.74], [2.34, 0.86, 43.47], [3.22, 9.42, 41.81], [2.34, 0.86, 40.14], [4.26, 7.72, 36.9], [3.38, 9.43, 35.24], [4.25, 7.71, 33.57]], "relaxed_positions_A": [[0.02, 9.51, 7.28], [0.02, 5.9, 7.28], [0.72, 2.57, 7.59], [0.86, 7.7, 7.82], [1.36, 4.5, 8.0], [1.37, 0.64, 8.0], [2.43, 9.01, 8.12], [2.42, 6.4, 8.13], [3.3, 1.21, 8.49], [3.3, 3.93, 8.48], [4.07, 5.76, 8.76], [4.07, 9.65, 8.76], [4.64, 2.57, 9.04], [5.16, 7.7, 9.31], [0.37, 0.75, 9.57], [0.37, 4.38, 9.57], [3.91, 9.51, 10.88], [3.91, 5.9, 10.88], [4.57, 2.57, 11.13], [4.96, 7.7, 11.34], [0.09, 4.53, 11.56], [0.09, 0.61, 11.56], [0.92, 9.05, 11.92], [0.92, 6.36, 11.92], [1.83, 1.22, 12.18], [1.83, 3.91, 12.18], [2.66, 5.75, 12.5], [2.66, 9.66, 12.5], [3.27, 2.57, 12.73], [3.65, 7.7, 12.87], [4.33, 0.76, 13.13], [4.33, 4.38, 13.13], [2.53, 9.52, 14.52], [2.53, 5.89, 14.52], [3.21, 2.57, 14.78], [3.6, 7.7, 14.92], [4.2, 4.52, 15.15], [4.2, 0.62, 15.15], [5.03, 9.05, 15.47], [5.03, 6.36, 15.47], [0.46, 1.22, 15.81], [0.46, 3.91, 15.81], [1.29, 5.75, 16.12], [1.29, 9.66, 16.12], [1.89, 2.57, 16.35], [2.28, 7.7, 16.5], [2.96, 0.76, 16.75], [2.96, 4.38, 16.75], [1.16, 9.52, 18.14], [1.16, 5.89, 18.14], [1.84, 2.57, 18.4], [2.23, 7.7, 18.55], [2.83, 4.52, 18.78], [2.83, 0.62, 18.78], [3.66, 9.05, 19.09], [3.66, 6.36, 19.09], [4.56, 1.22, 19.43], [4.56, 3.91, 19.43], [5.39, 5.75, 19.74], [5.39, 9.66, 19.74], [0.52, 2.57, 19.97], [0.91, 7.7, 20.12], [1.59, 0.76, 20.38], [1.59, 4.38, 20.38], [5.26, 9.52, 21.77], [5.26, 5.89, 21.77], [0.47, 2.57, 22.03], [0.86, 7.7, 22.17], [1.46, 4.52, 22.4], [1.46, 0.62, 22.4], [2.29, 9.05, 22.71], [2.29, 6.36, 22.71], [3.19, 1.22, 23.05], [3.19, 3.91, 23.05], [4.02, 5.75, 23.37], [4.02, 9.66, 23.37], [4.63, 2.57, 23.6], [5.01, 7.7, 23.74], [0.22, 0.76, 24.0], [0.22, 4.38, 24.0], [3.89, 9.52, 25.39], [3.89, 5.89, 25.39], [4.58, 2.57, 25.65], [4.96, 7.7, 25.79], [0.09, 4.52, 26.02], [0.09, 0.62, 26.02], [0.92, 9.05, 26.31], [0.92, 6.36, 26.31], [1.82, 1.22, 26.63], [1.82, 3.91, 26.64], [2.65, 5.74, 26.96], [2.65, 9.67, 26.96], [3.26, 2.57, 27.2], [3.64, 7.7, 27.39], [4.32, 0.76, 27.64], [4.32, 4.38, 27.64], [2.4, 9.54, 28.96], [2.4, 5.87, 28.96], [3.08, 2.57, 29.21], [3.59, 7.7, 29.46], [4.18, 4.53, 29.72], [4.18, 0.61, 29.72], [4.95, 9.06, 30.04], [4.95, 6.35, 30.04], [0.35, 1.25, 30.38], [0.35, 3.89, 30.38], [1.39, 5.78, 30.54], [1.39, 9.63, 30.54], [1.9, 2.57, 30.73], [2.1, 7.7, 30.9], [2.78, 0.77, 31.21], [2.78, 4.37, 31.21], [4.98, 2.58, 56.84], [0.38, 0.87, 55.18], [4.98, 2.58, 53.52], [0.4, 0.86, 50.2], [4.99, 2.58, 48.53], [0.4, 0.86, 46.87], [4.98, 2.58, 43.59], [0.39, 0.86, 41.93], [4.98, 2.58, 40.26], [1.53, 9.41, 36.95], [0.65, 0.86, 35.32], [1.5, 9.43, 33.64], [4.98, 6.0, 56.84], [0.38, 4.29, 55.18], [4.98, 6.0, 53.52], [0.4, 4.29, 50.2], [4.99, 6.0, 48.53], [0.4, 4.29, 46.87], [4.98, 6.0, 43.59], [0.39, 4.29, 41.93], [4.98, 6.0, 40.26], [1.54, 2.58, 36.97], [0.65, 4.29, 35.32], [1.53, 2.57, 33.66], [2.24, 4.29, 56.84], [3.12, 2.58, 55.18], [2.24, 4.29, 53.52], [3.14, 2.57, 50.2], [2.26, 4.29, 48.53], [3.14, 2.58, 46.87], [2.24, 4.29, 43.59], [3.13, 2.58, 41.93], [2.24, 4.29, 40.26], [4.26, 0.85, 36.96], [3.4, 2.58, 35.3], [4.29, 0.87, 33.65], [4.98, 9.43, 56.84], [0.38, 7.71, 55.18], [4.98, 9.42, 53.52], [0.4, 7.71, 50.2], [4.99, 9.42, 48.53], [0.4, 7.71, 46.87], [4.98, 9.42, 43.59], [0.39, 7.71, 41.93], [4.98, 9.42, 40.26], [1.53, 6.02, 36.95], [0.63, 7.71, 35.28], [1.5, 5.99, 33.64], [2.24, 7.71, 56.84], [3.12, 6.0, 55.18], [2.24, 7.71, 53.52], [3.14, 6.0, 50.2], [2.26, 7.71, 48.53], [3.14, 6.0, 46.87], [2.24, 7.71, 43.59], [3.13, 6.0, 41.93], [2.24, 7.71, 40.26], [4.26, 4.3, 36.96], [3.38, 6.0, 35.27], [4.29, 4.28, 33.65], [2.24, 0.87, 56.84], [3.12, 9.43, 55.18], [2.24, 0.86, 53.52], [3.14, 9.42, 50.2], [2.26, 0.86, 48.53], [3.14, 9.42, 46.87], [2.24, 0.86, 43.59], [3.13, 9.42, 41.93], [2.24, 0.86, 40.26], [4.26, 7.71, 36.94], [3.38, 9.42, 35.27], [4.26, 7.71, 33.6]], "largest_force_eV_per_A": 0.065}, "notes_on_the_results": {"warnings": ["The joined cell has rearranged, moving an atom of Se in MoSe₂ by 2.1 Å, and another search could end elsewhere.", "Alone, the slab of MoSe₂ has rearranged, moving an atom of Se by 1.7 Å, much as in the joined cell. Its bare levels are that slab's, and the work is measured against it."]}, "run_times": ["structure search with the learned potential PET-MAD and D3 (184 atoms): 363 s on 16 vCPUs (AMD EPYC).", "r²SCAN+rVV10 potentials and edges of a bulk crystal in our DFT code, 2 runs (6 to 16 atoms): 5 to 6 s each on 16 vCPUs (AMD EPYC).", "HSE06 band edges of a bulk crystal in our DFT code, 2 runs (6 to 16 atoms): 9 to 13 s each on 16 vCPUs (AMD EPYC).", "r²SCAN+rVV10 relaxation of a slab in our DFT code, 3 runs (72 to 184 atoms): 64 to 1,186 s each on 16 vCPUs (AMD EPYC).", "r²SCAN+rVV10 single point of a slab in our DFT code, 3 runs (72 to 184 atoms): 40 to 283 s each on 16 vCPUs (AMD EPYC)."]}